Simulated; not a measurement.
{"formula": "Y2Ni3AuSn4", "space_group": "P-4m2", "property": "orbital make-up of the electronic states", "method": {"name": "r²SCAN, with Löwdin's projections of the states", "program": "our DFT code", "known_error": "In our tests on 61 crystals, our DFT code and VASP agreed within 0.05 eV on a centre and 1 point on a share nine times in ten, but another choice of orbitals often changes a share by 10 to 60% of itself, and typically moves a centre by 0.1 eV, or by 0.3 for an early metal's d and 0.7 for a metal's p."}, "notes": ["Our DFT code projects the states on free atoms' orbitals, made orthogonal by Löwdin's method, and our own script averages over energy, so counts and shares are approximate.", "A shell's centre is the mean energy of the middle 80% of its filled states, over all its element's atoms, and its marks are the means around their 10% and 90% points. Its count includes its share of the bonds, so a formally empty shell has one too.", "Energies are from the Fermi level, and states are counted down to −12 eV, or −17 for Y 4d, Sn 5s and Sn 5p. A shell may have gaps between its marks, so its centre is a mean and needn't be a level. Weight in a distant band can pull a mark far out, and the centre too.", "Densities of states are of both spins, and are converged to about 5%, except beside narrow peaks and in dips. Those at the Fermi level are averaged over about 0.1 eV, so beside a steep edge they take in its tail.", "The rest of the states lies in shells that aren't named, such as most elements' outer s, or in no orbital, as between the atoms. Most metals' empty p shells aren't projected on, so their neighbours' counts and shares take in part of that weight.", "The d shell of Y is wide enough to take in part of the neighbours' states, so its weight in the filled states and at the Fermi level can be too high.", "These states are calculated without spin–orbit coupling, which would split Au 5d and Sn 5p."], "structure": {"cell": {"a": 4.384, "c": 10.398}, "sites": [["Y", "2g", 0, 0.5, 0.2486], ["Ni", "1a", 0, 0, 0], ["Ni", "2g", 0, 0.5, 0.622], ["Au", "1b", 0.5, 0.5, 0], ["Sn", "1c", 0.5, 0.5, 0.5], ["Sn", "1d", 0, 0, 0.5], ["Sn", "2g", 0, 0.5, 0.8562]], "relaxed_in": "r²SCAN", "starting_structure": "a guess, made by putting other elements into a known structure and scaling its cell"}, "values": {"filled_shells": {"Y 4d": {"electrons_per_atom": 2.1, "centre_eV": -2.36, "lower_mark_eV": -7.1, "upper_mark_eV": -0.3}, "Ni 3d": {"electrons_per_atom": 9.0, "centre_eV": -1.87, "lower_mark_eV": -3.1, "upper_mark_eV": -0.8}, "Au 5d": {"electrons_per_atom": 9.6, "centre_eV": -5.42, "lower_mark_eV": -6.3, "upper_mark_eV": -3.7}, "Sn 5s": {"electrons_per_atom": 1.4, "centre_eV": -8.08, "lower_mark_eV": -10.2, "upper_mark_eV": -3.5}, "Sn 5p": {"electrons_per_atom": 3.0, "centre_eV": -3.38, "lower_mark_eV": -6.7, "upper_mark_eV": -0.8}}, "states_at_the_fermi_level_per_eV_per_atom": 0.42, "mean_states_per_eV_per_atom_in_ranges_from_the_fermi_level": {"−1.5 to 0 eV": 0.87, "−0.3 to 0 eV": 0.47, "0 to 0.3 eV": 0.4, "0 to 1.5 eV": 0.34}, "shares_at_the_fermi_level_percent": {"Ni 3d": 33, "Y 4d": 28, "Sn 5p": 26, "Sn 5s": 3, "Au 5d": 2, "the rest": 7}, "states_at_the_fermi_level_per_eV_per_atom_of_its_element": {"Y 4d": 0.58, "Ni 3d": 0.46, "Au 5d": 0.095, "Sn 5s": 0.036, "Sn 5p": 0.27}}, "ground_state": {"method": "r²SCAN", "program": "our DFT code", "energy_above_hull_meV_per_atom": 94, "magnetic_order": "none"}, "notes_on_the_results": {"notes": ["Within 1.5 eV of the Fermi level the density of states, per eV and atom and averaged over about 0.1 eV, is highest (1.42) at −1.30 eV. Within 1.5 eV of the Fermi level it is lowest (0.16) at +1.45 eV."]}, "run_times": {"this_property": ["Our DFT code, r²SCAN single point with density of states (10 atoms, 256 k-points, 1,575-point k-mesh for the density of states): 44 s on 16 vCPUs (Intel Xeon)."]}}